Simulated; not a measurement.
{"series": "Adsorption of GeH4 on hydroxylated HfO₂", "what_changes": "its form and face", "about": "These values are gathered from the members' own records, and the series may have further members that aren't given here. A pair of members is compared in the methods that have both. The methods disagree on it if two put it in opposite orders, each by more than any stated margin, and it's otherwise too close to tell if one is within that margin. Signs are counted likewise. A percentage is null where the mean size is within the margin. Agreement between methods doesn't show that they're right.", "quantities": [{"quantity": "adsorption energy, in eV", "methods_and_checks": ["Plane-wave PAW DFT, with one adsorbate in a periodic slab's cell. A learned potential proposed the poses, r²SCAN+rVV10 relaxed the best, and the other functionals took its lowest structure, which they relaxed again on metals and left as it was elsewhere, so another form may be lower in them. Each value is for the lowest structure found in which the adsorbate stays whole, counted from the clean slab and the free adsorbate, and is negative for binding. A member that reacted in every start, or in effect in its lowest structure, is missing. Reactions weren't searched for and no barrier was calculated, so a member with no remark on a lower product may be only metastable too. Members can also differ in their cell, as each one's coverage shows, and unlike surfaces in their slab's thickness and in how fully they're ended."], "members": [{"member": "hydroxylated monoclinic HfO₂(-111), with 2.3 terminal OH and 2.3 bridging OH per nm²", "note": "0.8 per nm²; H partly bonded to the surface's Hf at 2.36 Å; its class is unchecked against measurements", "r²SCAN+rVV10": -0.47, "rev-vdW-DF2": -0.36, "RPBE-D3": -0.38, "HSE06-D3": -0.53, "ωB97M-V": -0.5}, {"member": "hydroxylated monoclinic HfO₂(001), with 7.6 bridging OH per nm²", "note": "0.9 per nm²; H partly bonded to the surface's Hf at 2.70 Å; its class is unchecked against measurements", "r²SCAN+rVV10": -0.34, "rev-vdW-DF2": -0.26, "RPBE-D3": -0.33, "HSE06-D3": -0.41, "ωB97M-V": -0.37}, {"member": "amorphous HfO₂ with 6.7 OH per nm²", "note": "0.8 per nm²; H partly bonded to the surface's Hf at 2.59 Å, reaching below the outermost atoms; its class is unchecked against measurements", "r²SCAN+rVV10": -0.41, "rev-vdW-DF2": -0.32, "RPBE-D3": -0.42, "HSE06-D3": -0.53, "ωB97M-V": -0.46}], "agreement": {"margin": 0.05, "all methods": {"on_each_member's_sign": {"agree": 3, "disagree": 0}, "on_each_pair's_order": {"agree": 1, "disagree": 0, "too_close_to_tell": 2}}, "rev-vdW-DF2 against r²SCAN+rVV10": {"on_each_member's_sign": {"agree": 3, "disagree": 0}, "on_each_pair's_order": {"agree": 2, "disagree": 0, "too_close_to_tell": 1}, "mean_difference": 0.0933, "mean_absolute_difference_as_percent_of_the_mean_size": 23.0, "mean_absolute_difference_in_changes_between_members_as_percent_of_their_mean_size": 23.1}, "RPBE-D3 against r²SCAN+rVV10": {"on_each_member's_sign": {"agree": 3, "disagree": 0}, "on_each_pair's_order": {"agree": 1, "disagree": 0, "too_close_to_tell": 2}, "mean_difference": 0.03, "mean_absolute_difference_as_percent_of_the_mean_size": 9.0, "mean_absolute_difference_in_changes_between_members_as_percent_of_their_mean_size": 76.9}, "HSE06-D3 against r²SCAN+rVV10": {"on_each_member's_sign": {"agree": 3, "disagree": 0}, "on_each_pair's_order": {"agree": 2, "disagree": 0, "too_close_to_tell": 1}, "mean_difference": -0.0833, "mean_absolute_difference_as_percent_of_the_mean_size": 20.5, "mean_absolute_difference_in_changes_between_members_as_percent_of_their_mean_size": 46.2}, "ωB97M-V against r²SCAN+rVV10": {"on_each_member's_sign": {"agree": 3, "disagree": 0}, "on_each_pair's_order": {"agree": 2, "disagree": 0, "too_close_to_tell": 1}, "mean_difference": -0.0367, "mean_absolute_difference_as_percent_of_the_mean_size": 9.0, "mean_absolute_difference_in_changes_between_members_as_percent_of_their_mean_size": 15.4}}}]}